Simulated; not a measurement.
{"material": "P6₃/mmc Ti₂AlN(0001) on Pnnm RuP₂(001)", "family": "metals on semiconductors and insulators", "design": {"substrate": "RuP2", "film": "Ti2AlN", "fit": 1}, "method": "One abrupt interface between two stoichiometric slabs in vacuum, at 0 K, with the film strained to the substrate. Indices are on the axes of each space group's standard setting. Each crystal was relaxed beforehand in r²SCAN+rVV10 in VASP. The learned potential PET-MAD ranked its faces and endings, and with D3 chose the arrangement, and but for magnetic metals and some other magnets set the film's thinning and inner displacements and each slab's far face, which DFT holds as they are. r²SCAN+rVV10 in our DFT code (PAW, 480 eV, dipole correction) relaxed up to 6 Å on each side of the interface, and the same atoms of each slab alone, for up to three pairs of endings. The values are those of the pair with the highest work of separation less the cost of its two cuts, which is the potential's less what the bare slabs gain in DFT. Band edges are those of the unstrained bulk crystals in HSE06, plus any spin–orbit shift from r²SCAN in VASP, lined up by the atoms' potentials in each slab's middle, and followed to the interface along any field there.", "check_against_measurements": {"summary": "The barriers were compared with published measurements on 249 pairs, whatever face was measured and with a pair's two barriers related by its measured gap, and were 0.45 eV off for electrons and 0.53 for holes (root mean square), with the largest misses on wide gaps. Their differences between two substrates under one metal beat predicting none, though for electrons only narrowly without the gaps of over 5 eV, but those between two metals on one substrate didn't: they were 0.44 eV off against 0.38, though 70% of those measured at 0.2 eV or more had the right sign. The works were compared with those of 62 pairs, mostly from liquid drops on ceramics or glass and then raised by 28% (the median by which the solid metals' calculated surface energies exceed their liquids' measured surface tensions), and were 0.76 J/m² too high on average, most of all on nitrides, SiC and diamond, and their differences were worse than predicting none (1.04 against 0.54 J/m²). The dipole is unchecked. Where two metals' barriers were calculated to differ by 0.65 eV or more, the measured difference was typically a third of that, so a ranking of metals is the calculation's, and may not hold in real contacts. The 25 electron barriers that were calculated at 0.6 eV or less, with 1.5 eV or more for holes, were 0.5 eV too low on average. About a fifth of the library was added after this comparison: most of its magnets, ordered alloys and semimetals, every crystal of over 24 atoms, and those with Pr, Nd or a noble gas. Eleven electron barriers with those metals, seven of them Cr's, were then 0.77 eV off, or 0.43 without Cr on BN, which was 2.2 eV too low. Three more were stopped unfinished.", "properties": {"electron barrier": {"bar": "missed, with an error in a change of substrate of 0.63 eV, against a bar of 0.40 and 1.31 for predicting no change", "least_change_taken_as_resolved": "0.65 eV"}, "hole barrier": {"bar": "missed, with an error in a change of substrate of 0.80 eV, against a bar of 0.40 and 1.71 for predicting no change", "least_change_taken_as_resolved": "0.8 eV"}}, "failed": {"a barrier's change between two metals on one substrate": "an error of 0.44 eV, against a bar of 0.40 and 0.38 for predicting no change", "work of separation": "an error in a change of 1.04 J/m², against a bar of 0.45 and 0.54 for predicting no change"}}, "known_limit": "Against measurements of liquid metals on crystals with a gap, this method's works of separation did worse than predicting no change. They are those of ideal, clean faces, and can be many times the measured ones, above all on diamond, SiC and nitrides.", "warnings": ["Nothing tests how far the two crystals would react in time, or whether this interface could be grown. Other faces, endings or oxygen contents can give very different values."], "caution": "Some of these results are doubtful; see the notes after them.", "substrate": {"formula": "RuP2", "space_group": "Pnnm", "lattice_lengths_A": [5.105, 5.891, 2.889], "face": "(001)", "cells_in_the_ending": 1, "outer_planes_before_relaxing": "RuP₂, RuP₂ at 1.4 Å, RuP₂ at 2.9 Å", "on_the_relaxed_bare_face": "each element's outermost atom lies at a depth of 0.0 Å for P and 0.0 Å for Ru", "hse06_gap_eV": 1.05, "r2scan_rvv10_gap_without_spin_orbit_coupling_eV": 0.61, "spin_orbit_coupling_included": true, "bare_ionisation_energy_eV": 5.51, "bare_electron_affinity_eV": 4.46}, "film": {"formula": "Ti2AlN", "space_group": "P6_3/mmc", "lattice_lengths_A": [2.975, 2.975, 13.605], "face": "(0001)", "cells_in_the_ending": 1, "outer_planes_before_relaxing": "Ti, N at 1.2 Å, Ti at 2.3 Å", "on_the_relaxed_bare_face": "each element's outermost atom lies at a depth of 0.0 Å for Ti, 1.1 Å for N and 4.6 Å for Al", "note": "The lattice lengths are the unstrained crystal's, and the bare levels the strained film's.", "bare_work_function_eV": 4.87}, "fit": "4 cells of Ti₂AlN(0001) on 1 of RuP₂(001), with [1-100] along [100], in 30.1 Å² and 80 atoms; the film is strained by −0.9% and −1.0% in the plane and +0.6% along its normal", "values": {"electron_barrier_eV": 0.55, "hole_barrier_eV": 0.5, "work_of_separation_J_per_m2": 5.08, "shortest_distance_across_A": 2.42, "interface_dipole_eV": -0.14}, "standard_errors": {}, "definitions": {"electron_barrier_eV": "The substrate's conduction edge less the Fermi level.", "hole_barrier_eV": "The Fermi level less the substrate's valence edge.", "work_of_separation_J_per_m2": "The energy to part the interface into two relaxed slabs, with the film still strained.", "shortest_distance_across_A": "The shortest distance between an atom of the substrate and one of the film.", "interface_dipole_eV": "How far joining raises the film's levels against the substrate's, from where a common vacuum level puts them."}, "search": ["the learned potential PET-MAD, with D3's dispersion, relaxed 32 placings of 2 pairs of endings, and has a work of separation of 5.43 J/m² for this one", "RuP₂ ends, before relaxing and in one cell of its face, in RuP₂, RuP₂ at 1.4 Å, RuP₂ at 2.9 Å", "Ti₂AlN ends, before relaxing and in one cell of its face, in Ti, N at 1.2 Å, Ti at 2.3 Å"], "other_endings": [], "bonding": "shortest distance across 2.42 Å (Ti–Ru, the film's atom first); contacts within 1.17 times their covalent radii and 0.7 Å of both atoms' shortest: Ti–Ru 10.0 per nm² at 2.42–2.94 Å, Ti–P 20.0 per nm² at 2.44–2.70 Å", "structure": {"cell_A": [[5.105, 0.0, 0.0], [0.0, 5.891, 0.0], [0.0, 0.0, 48.0]], "symbols": "Ru P P Ru P P Ru P P Ru P P Ru P P Ru P P Ru P P Ru P P Ru P P Ru P P Ru P P Ru P P Ru P P Ru P P Ru P P Ru P P Al Ti N Ti Al Ti N Ti Al Ti N Ti Al Ti N Ti Al Ti N Ti Al Ti N Ti Al Ti N Ti Al Ti N Ti", "substrate_atoms": 48, "positions_from_the_learned_potential_A": [[2.55, 2.95, 6.62], [1.77, 5.13, 6.6], [3.33, 0.76, 6.6], [0.0, 5.89, 7.95], [4.28, 3.68, 7.88], [0.83, 2.2, 7.88], [2.55, 2.95, 9.37], [1.73, 5.14, 9.35], [3.37, 0.75, 9.35], [0.0, 0.0, 10.77], [4.28, 3.68, 10.79], [0.83, 2.21, 10.79], [2.55, 2.95, 12.22], [1.72, 5.15, 12.22], [3.38, 0.74, 12.22], [0.0, 0.0, 13.66], [4.28, 3.69, 13.66], [0.83, 2.2, 13.66], [2.55, 2.95, 15.11], [1.72, 5.15, 15.11], [3.38, 0.74, 15.11], [0.0, 0.0, 16.55], [4.28, 3.69, 16.55], [0.83, 2.2, 16.55], [2.55, 2.95, 18.0], [1.72, 5.15, 18.0], [3.38, 0.74, 18.0], [0.0, 0.0, 19.44], [4.28, 3.69, 19.44], [0.83, 2.2, 19.44], [2.55, 2.95, 20.89], [1.72, 5.15, 20.89], [3.38, 0.74, 20.89], [0.0, 0.0, 22.33], [4.28, 3.69, 22.33], [0.83, 2.2, 22.33], [2.55, 2.95, 23.77], [1.72, 5.16, 23.78], [3.38, 0.74, 23.78], [5.1, 0.0, 25.18], [4.28, 3.69, 25.19], [0.83, 2.2, 25.19], [2.55, 2.92, 26.62], [1.7, 5.16, 26.71], [3.37, 0.72, 26.71], [5.08, 5.89, 28.02], [4.15, 3.78, 28.08], [0.92, 2.23, 28.17], [1.26, 5.38, 41.4], [0.4, 0.97, 39.17], [4.65, 5.39, 37.99], [1.25, 5.39, 36.82], [0.4, 0.97, 34.6], [1.27, 5.37, 32.38], [4.63, 5.37, 31.27], [0.42, 0.96, 30.2], [1.26, 2.44, 41.4], [0.4, 3.91, 39.17], [4.65, 2.44, 37.99], [1.25, 2.44, 36.82], [0.4, 3.92, 34.6], [1.27, 2.45, 32.38], [4.63, 2.46, 31.22], [0.39, 3.91, 30.1], [3.81, 0.97, 41.4], [2.95, 2.44, 39.17], [2.1, 0.97, 37.99], [3.8, 0.97, 36.82], [2.95, 2.44, 34.6], [3.79, 0.98, 32.39], [2.13, 0.97, 31.21], [2.91, 2.47, 29.9], [3.81, 3.91, 41.4], [2.95, 5.39, 39.17], [2.1, 3.92, 37.99], [3.8, 3.92, 36.82], [2.95, 5.39, 34.6], [3.78, 3.9, 32.38], [2.12, 3.92, 31.17], [2.98, 5.39, 29.98]], "relaxed_positions_A": [[2.55, 2.95, 6.62], [1.77, 5.13, 6.6], [3.33, 0.76, 6.6], [0.0, 5.89, 7.95], [4.28, 3.68, 7.88], [0.83, 2.2, 7.88], [2.55, 2.95, 9.37], [1.73, 5.14, 9.35], [3.37, 0.75, 9.35], [0.0, 0.0, 10.77], [4.28, 3.68, 10.79], [0.83, 2.21, 10.79], [2.55, 2.95, 12.22], [1.72, 5.15, 12.22], [3.38, 0.74, 12.22], [0.0, 0.0, 13.66], [4.28, 3.69, 13.66], [0.83, 2.2, 13.66], [2.55, 2.95, 15.11], [1.72, 5.15, 15.11], [3.38, 0.74, 15.11], [0.0, 0.0, 16.55], [4.28, 3.69, 16.55], [0.83, 2.2, 16.55], [2.55, 2.95, 18.0], [1.72, 5.15, 18.0], [3.38, 0.74, 18.0], [0.0, 0.0, 19.44], [4.28, 3.69, 19.44], [0.83, 2.2, 19.44], [2.55, 2.95, 20.89], [1.72, 5.15, 20.89], [3.38, 0.74, 20.89], [0.0, 0.0, 22.33], [4.28, 3.69, 22.33], [0.83, 2.2, 22.33], [2.55, 2.95, 23.78], [1.72, 5.15, 23.79], [3.38, 0.75, 23.78], [5.1, 0.01, 25.2], [4.28, 3.69, 25.21], [0.83, 2.2, 25.21], [2.56, 2.93, 26.67], [1.68, 5.15, 26.71], [3.37, 0.73, 26.71], [5.07, 5.9, 28.07], [4.16, 3.81, 28.13], [0.95, 2.22, 28.22], [1.33, 5.32, 41.5], [0.47, 0.9, 39.27], [4.72, 5.32, 38.09], [1.32, 5.33, 36.91], [0.47, 0.91, 34.7], [1.33, 5.31, 32.46], [4.7, 5.32, 31.34], [0.49, 0.91, 30.25], [1.33, 2.37, 41.5], [0.47, 3.85, 39.27], [4.72, 2.38, 38.09], [1.32, 2.38, 36.91], [0.47, 3.85, 34.7], [1.33, 2.39, 32.44], [4.69, 2.4, 31.28], [0.44, 3.87, 30.14], [3.88, 0.9, 41.5], [3.02, 2.38, 39.27], [2.17, 0.91, 38.09], [3.87, 0.91, 36.91], [3.02, 2.38, 34.7], [3.85, 0.92, 32.46], [2.2, 0.91, 31.27], [2.99, 2.4, 29.94], [3.88, 3.85, 41.5], [3.02, 5.32, 39.27], [2.17, 3.85, 38.09], [3.87, 3.85, 36.91], [3.02, 5.33, 34.7], [3.85, 3.84, 32.45], [2.18, 3.85, 31.22], [3.06, 5.33, 30.08]], "largest_force_eV_per_A": 0.038}, "notes_on_the_results": {"warnings": ["The slab of RuP₂ carries a field, by which its levels are put 0.15 eV higher at the interface than in its middle. The values are less sure for that.", "Alone, the slab of RuP₂ has states deep in its gap, as a face that isn't fully reconstructed does. Its bare levels, the dipole and the work may therefore be far from a real surface's, and so may the line-up where the crystals hardly bond."]}, "run_times": ["structure search with the learned potential PET-MAD and D3 (80 atoms): 112 s on 16 vCPUs (AMD EPYC).", "r²SCAN+rVV10 potentials and edges of a bulk crystal in our DFT code (6 atoms): 6 s on 16 vCPUs (AMD EPYC).", "HSE06 band edges of a bulk crystal in our DFT code (6 atoms): 5 s on 16 vCPUs (AMD EPYC).", "r²SCAN+rVV10 relaxation of a slab in our DFT code, 3 runs (32 to 80 atoms): 73 to 231 s each on 16 vCPUs (Intel Xeon).", "r²SCAN+rVV10 single point of a slab in our DFT code, 3 runs (32 to 80 atoms): 18 to 148 s each on 16 vCPUs (AMD EPYC, Intel Xeon)."]}